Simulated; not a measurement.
{"material": "Pm-3m ZrRu(110) on P-3m1 ZrSe₂(0001)", "family": "metals on semiconductors and insulators", "design": {"substrate": "ZrSe2", "film": "ZrRu", "fit": 1}, "method": "One abrupt interface between two stoichiometric slabs in vacuum, at 0 K, with the film strained to the substrate. Each crystal was relaxed beforehand in r²SCAN+rVV10 in VASP. The learned potential PET-MAD ranked its faces and endings, and with D3 chose the arrangement, and but for a ferromagnet set the film's thinning and inner displacements and each slab's far face, which DFT holds as they are. r²SCAN+rVV10 in our DFT code (PAW, 480 eV, dipole correction) relaxed up to 6 Å on each side of the interface, and the same atoms of each slab alone, for up to three pairs of endings. The values are those of the pair with the highest work of separation less what its two cuts cost in the potential. Band edges are those of the unstrained bulk crystals in HSE06, plus any spin–orbit shift from r²SCAN in VASP, lined up by the atoms' potentials in each slab's middle, and followed to the interface along any field there.", "check_against_measurements": {"summary": "The barriers were compared with published measurements on 249 pairs, whatever face was measured and with a pair's two barriers related by its measured gap, and were 0.45 eV off for electrons and 0.53 for holes (root mean square), with the largest misses on wide gaps. Their differences between two substrates under one metal beat predicting none, though for electrons only narrowly without the gaps of over 5 eV, but those between two metals on one substrate didn't: they were 0.44 eV off against 0.38, though 70% of those measured at 0.2 eV or more had the right sign. The works were compared with those of 62 pairs, mostly from liquid drops on ceramics or glass and then raised by 28% (the median by which the solid metals' calculated surface energies exceed their liquids' measured surface tensions), and were 0.76 J/m² too high on average, most of all on nitrides, SiC and diamond, and their differences were worse than predicting none (1.04 against 0.54 J/m²). The dipole is unchecked. Where two metals' barriers were calculated to differ by 0.65 eV or more, the measured difference was typically a third of that, so a ranking of metals is the calculation's, and may not hold in real contacts. The 25 electron barriers that were calculated at 0.6 eV or less, with 1.5 eV or more for holes, were 0.5 eV too low on average. About a fifth of the library was added after this comparison: most of its magnets, ordered alloys and semimetals, every crystal of over 24 atoms, and those with Pr, Nd or a noble gas. Eleven electron barriers with those metals, seven of them Cr's, were then 0.77 eV off, or 0.43 without Cr on BN, which was 2.2 eV too low. Three more were stopped unfinished.", "properties": {"electron barrier": {"bar": "missed, with an error in a change of substrate of 0.63 eV, against a bar of 0.40 and 1.31 for predicting no change", "least_change_taken_as_resolved": "0.65 eV"}, "hole barrier": {"bar": "missed, with an error in a change of substrate of 0.80 eV, against a bar of 0.40 and 1.71 for predicting no change", "least_change_taken_as_resolved": "0.8 eV"}}, "failed": {"a barrier's change between two metals on one substrate": "an error of 0.44 eV, against a bar of 0.40 and 0.38 for predicting no change", "work of separation": "an error in a change of 1.04 J/m², against a bar of 0.45 and 0.54 for predicting no change"}}, "known_limit": "Against measurements of liquid metals on crystals with a gap, this method's works of separation did worse than predicting no change. They are those of ideal, clean faces, and can be many times the measured ones, above all on diamond, SiC and nitrides.", "warnings": ["Nothing tests whether the two crystals would react, or whether this interface could be grown. Other faces, endings or oxygen contents can give very different values."], "caution": "Some of these results are doubtful; see the notes after them.", "substrate": {"formula": "ZrSe2", "space_group": "P-3m1", "lattice_lengths_A": [3.796, 3.796, 6.192], "face": "(0001)", "cells_in_the_ending": 1, "outer_planes_before_relaxing": "Se, Zr at 1.6 Å", "hse06_gap_eV": 0.85, "spin_orbit_coupling_included": true, "bare_ionisation_energy_eV": 5.94, "bare_electron_affinity_eV": 5.09}, "film": {"formula": "ZrRu", "space_group": "Pm-3m", "lattice_lengths_A": [3.254, 3.254, 3.254], "face": "(110)", "cells_in_the_ending": 1, "outer_planes_before_relaxing": "ZrRu, ZrRu at 2.3 Å", "bare_work_function_eV": 4.23}, "fit": "4 cells of ZrRu(110) on 5 of ZrSe₂(0001), with [001] along [1-100], in 62.4 Å² and 100 atoms; the film is strained by +3.1% and +1.0% in the plane and −2.2% along its normal", "values": {"electron_barrier_eV": 0.14, "hole_barrier_eV": 0.7, "work_of_separation_J_per_m2": 1.88, "shortest_distance_across_A": 2.46, "interface_dipole_eV": -1.01}, "standard_errors": {"electron_barrier_eV": 0.2, "hole_barrier_eV": 0.2}, "definitions": {"electron_barrier_eV": "The substrate's conduction edge less the Fermi level.", "hole_barrier_eV": "The Fermi level less the substrate's valence edge.", "work_of_separation_J_per_m2": "The energy to part the interface into two relaxed slabs, with the film still strained.", "shortest_distance_across_A": "The shortest distance between an atom of the substrate and one of the film.", "interface_dipole_eV": "How far joining raises the film's levels against the substrate's, from where a common vacuum level puts them.", "standard_errors": "Rough allowances for tied endings, a field in a slab or charge in r²SCAN's bands. They aren't statistical, and leave out the method's own error."}, "search": ["the learned potential PET-MAD, with D3's dispersion, relaxed 32 placings, and has a work of separation of 2.21 J/m² for this one", "ZrSe₂ ends, before relaxing and in one cell of its face, in Se, Zr at 1.6 Å", "ZrRu ends, before relaxing and in one cell of its face, in ZrRu, ZrRu at 2.3 Å"], "other_endings": [], "bonding": "shortest distance across 2.46 Å (Ru–Se, the film's atom first); contacts within 1.17 times their covalent radii and 0.7 Å of both atoms' shortest: Ru–Se 8.0 per nm² at 2.46–2.87 Å, Zr–Se 12.8 per nm² at 2.77–2.89 Å", "structure": {"cell_A": [[0.0, 6.575, 0.0], [-9.49, -3.287, 0.0], [0.0, 0.0, 46.08]], "symbols": "Se Zr Se Se Zr Se Se Zr Se Se Zr Se Se Zr Se Se Zr Se Se Zr Se Se Zr Se Se Zr Se Se Zr Se Se Zr Se Se Zr Se Se Zr Se Se Zr Se Se Zr Se Se Zr Se Se Zr Se Se Zr Se Se Zr Se Se Zr Se Zr Ru Zr Ru Zr Ru Zr Ru Zr Ru Zr Ru Zr Ru Zr Ru Zr Ru Zr Ru Zr Ru Zr Ru Zr Ru Zr Ru Zr Ru Zr Ru Zr Ru Zr Ru Zr Ru Zr Ru", "substrate_atoms": 60, "positions_from_the_learned_potential_A": [[-5.69, 1.1, 6.6], [-7.6, -0.01, 8.16], [-7.59, 2.19, 9.72], [-5.69, 1.1, 12.74], [-7.59, 0.0, 14.3], [-7.59, 2.19, 15.87], [-5.69, 1.1, 18.93], [-7.59, 0.0, 20.5], [-7.59, 2.19, 22.06], [-5.69, 1.08, 25.01], [-7.59, 0.02, 26.57], [-7.43, 2.2, 28.22], [-1.9, 1.1, 6.6], [-3.8, -0.01, 8.16], [-3.8, 2.19, 9.72], [-1.9, 1.1, 12.74], [-3.8, 0.0, 14.3], [-3.8, 2.19, 15.87], [-1.9, 1.1, 18.93], [-3.8, 0.0, 20.5], [-3.8, 2.19, 22.06], [-1.85, 1.12, 25.1], [-3.79, 0.02, 26.57], [-3.95, 2.2, 28.22], [-3.79, 4.38, 6.6], [-5.7, 3.28, 8.16], [-5.7, -1.09, 9.72], [-3.8, 4.38, 12.74], [-5.69, 3.29, 14.3], [-5.69, -1.1, 15.87], [-3.8, 4.38, 18.93], [-5.69, 3.29, 20.5], [-5.69, -1.1, 22.06], [-3.72, 4.4, 25.03], [-5.69, 3.36, 26.43], [-5.69, -1.09, 28.16], [-7.59, -2.19, 6.6], [-0.0, 6.57, 8.16], [-0.0, 2.19, 9.72], [-7.59, -2.19, 12.74], [0.0, 0.0, 14.3], [-0.0, 2.19, 15.87], [-7.59, -2.19, 18.93], [0.0, 0.0, 20.5], [-0.0, 2.19, 22.06], [-7.66, -2.17, 25.02], [-0.0, 0.01, 26.65], [-9.46, -1.09, 28.33], [-9.49, 1.1, 6.6], [-1.9, 3.28, 8.16], [-1.9, 5.48, 9.72], [-9.49, 1.1, 12.74], [-1.9, 3.29, 14.3], [-1.9, 5.48, 15.87], [-9.49, 1.1, 18.93], [-1.9, 3.29, 20.5], [-1.9, 5.48, 22.06], [-0.04, 4.41, 25.1], [-1.89, 3.3, 26.65], [-1.91, 5.49, 28.33], [-8.06, 0.54, 39.48], [-5.69, -1.11, 39.27], [-5.69, 0.54, 37.24], [-8.06, -1.11, 37.23], [-8.06, 0.54, 34.95], [-5.69, -1.11, 34.95], [-5.69, 0.55, 32.67], [-8.05, -1.11, 32.67], [-8.07, 0.5, 30.34], [-5.69, -1.12, 30.59], [-3.32, 0.54, 39.48], [-0.95, 5.47, 39.27], [-0.94, 0.54, 37.24], [-3.32, -1.11, 37.23], [-3.32, 0.54, 34.95], [-0.94, 5.47, 34.95], [-0.95, 0.54, 32.72], [-3.33, -1.11, 32.67], [-3.31, 0.51, 30.34], [-0.93, 5.48, 30.65], [-8.06, -2.75, 39.48], [-5.69, 2.18, 39.27], [-5.69, 3.83, 37.24], [-8.06, 2.18, 37.23], [-8.06, -2.75, 34.95], [-5.69, 2.18, 34.95], [-5.69, 3.81, 32.67], [-8.05, 2.18, 32.64], [-8.13, -2.77, 30.36], [-5.69, 2.18, 30.54], [-3.32, 3.83, 39.48], [-0.95, 2.18, 39.27], [-0.94, 3.83, 37.24], [-3.32, 2.18, 37.23], [-3.32, 3.82, 34.95], [-0.94, 2.18, 34.95], [-0.93, 3.83, 32.72], [-3.32, 2.18, 32.65], [-3.25, 3.81, 30.36], [-0.96, 2.19, 30.65]], "relaxed_positions_A": [[-5.69, 1.1, 6.6], [-7.6, -0.01, 8.16], [-7.59, 2.19, 9.72], [-5.69, 1.1, 12.74], [-7.59, 0.0, 14.3], [-7.59, 2.19, 15.87], [-5.69, 1.1, 18.93], [-7.59, 0.0, 20.5], [-7.59, 2.19, 22.06], [-5.69, 1.07, 24.98], [-7.6, 0.07, 26.56], [-7.34, 2.17, 28.22], [-1.9, 1.1, 6.6], [-3.8, -0.01, 8.16], [-3.8, 2.19, 9.72], [-1.9, 1.1, 12.74], [-3.8, 0.0, 14.3], [-3.8, 2.19, 15.87], [-1.9, 1.1, 18.93], [-3.8, 0.0, 20.5], [-3.8, 2.19, 22.06], [-1.79, 1.08, 25.18], [-3.79, 0.06, 26.56], [-4.05, 2.17, 28.22], [-3.79, 4.38, 6.6], [-5.7, 3.28, 8.16], [-5.7, -1.09, 9.72], [-3.8, 4.38, 12.74], [-5.69, 3.29, 14.3], [-5.69, -1.1, 15.87], [-3.8, 4.38, 18.93], [-5.69, 3.29, 20.5], [-5.69, -1.1, 22.06], [-3.65, 4.38, 25.09], [-5.69, 3.37, 26.39], [-5.69, -1.14, 28.13], [-7.59, -2.19, 6.6], [-0.0, 6.57, 8.16], [-0.0, 2.19, 9.72], [-7.59, -2.19, 12.74], [0.0, 0.0, 14.3], [0.0, 2.19, 15.87], [-7.59, -2.19, 18.93], [0.0, 0.0, 20.5], [0.0, 2.19, 22.06], [-7.73, -2.2, 25.09], [0.02, -0.11, 26.83], [-9.35, -1.1, 28.39], [-9.49, 1.1, 6.6], [-1.9, 3.28, 8.16], [-1.9, 5.48, 9.72], [-9.49, 1.1, 12.74], [-1.9, 3.29, 14.3], [-1.9, 5.48, 15.87], [-9.49, 1.1, 18.93], [-1.9, 3.29, 20.5], [-1.9, 5.48, 22.06], [-0.11, 4.36, 25.17], [-1.91, 3.18, 26.84], [-2.03, 5.48, 28.39], [-8.06, 0.56, 39.46], [-5.69, -1.08, 39.25], [-5.69, 0.56, 37.22], [-8.06, -1.09, 37.21], [-8.06, 0.56, 34.93], [-5.69, -1.08, 34.93], [-5.69, 0.56, 32.68], [-8.05, -1.08, 32.66], [-8.04, 0.56, 30.36], [-5.69, -1.1, 30.59], [-3.32, 0.56, 39.46], [-0.94, 5.49, 39.25], [-0.94, 0.56, 37.22], [-3.32, -1.09, 37.21], [-3.31, 0.56, 34.93], [-0.94, 5.49, 34.93], [-0.94, 0.56, 32.67], [-3.32, -1.09, 32.66], [-3.33, 0.56, 30.36], [-0.76, 5.52, 30.59], [-8.06, -2.73, 39.46], [-5.69, 2.2, 39.25], [-5.69, 3.85, 37.22], [-8.06, 2.2, 37.21], [-8.06, -2.73, 34.93], [-5.69, 2.2, 34.93], [-5.69, 3.84, 32.69], [-8.04, 2.2, 32.66], [-8.07, -2.74, 30.35], [-5.68, 2.21, 30.56], [-3.32, 3.85, 39.46], [-0.94, 2.2, 39.25], [-0.94, 3.85, 37.22], [-3.32, 2.2, 37.21], [-3.31, 3.85, 34.93], [-0.94, 2.2, 34.93], [-0.94, 3.85, 32.67], [-3.34, 2.2, 32.66], [-3.3, 3.83, 30.36], [-1.12, 2.23, 30.59]], "largest_force_eV_per_A": 0.077}, "notes_on_the_results": {"warnings": ["The Fermi level has reached r²SCAN's own conduction band, whose carriers hold it back, so the barriers are less sure. The edges are read just behind the relaxed atoms."]}, "run_times": ["structure search with the learned potential PET-MAD and D3 (100 atoms): 98 s on 16 vCPUs (AMD EPYC).", "r²SCAN+rVV10 potentials and edges of a bulk crystal in our DFT code (3 atoms): 6 s on 16 vCPUs (AMD EPYC).", "HSE06 band edges of a bulk crystal in our DFT code (3 atoms): 7 s on 16 vCPUs (AMD EPYC).", "r²SCAN+rVV10 relaxation of a slab in our DFT code, 3 runs (40 to 100 atoms): 35 to 310 s each on 16 vCPUs (AMD EPYC).", "r²SCAN+rVV10 single point of a slab in our DFT code, 3 runs (40 to 100 atoms): 43 to 365 s each on 16 vCPUs (AMD EPYC)."]}